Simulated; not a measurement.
{"material": "P6/mmm BaAg₅(0001) on P-4m2 InGaAs₂(100) [zincblende (110)]", "family": "metals on semiconductors and insulators", "design": {"substrate": "InGaAs2", "film": "BaAg5", "fit": 1}, "method": "One abrupt interface between two stoichiometric slabs in vacuum, at 0 K, with the film strained to the substrate. Indices are on the axes of each space group's standard setting. Each crystal was relaxed beforehand in r²SCAN+rVV10 in VASP. The learned potential PET-MAD ranked its faces and endings, and with D3 chose the arrangement, and but for magnetic metals and some other magnets set the film's thinning and inner displacements and each slab's far face, which DFT holds as they are. r²SCAN+rVV10 in our DFT code (PAW, 480 eV, dipole correction) relaxed up to 6 Å on each side of the interface, and the same atoms of each slab alone, for up to three pairs of endings. The values are those of the pair with the highest work of separation less the cost of its two cuts, which is the potential's less what the bare slabs gain in DFT. Band edges are those of the unstrained bulk crystals in HSE06, plus any spin–orbit shift from r²SCAN in VASP, lined up by the atoms' potentials in each slab's middle, and followed to the interface along any field there.", "check_against_measurements": {"summary": "The barriers were compared with published measurements on 249 pairs, whatever face was measured and with a pair's two barriers related by its measured gap, and were 0.45 eV off for electrons and 0.53 for holes (root mean square), with the largest misses on wide gaps. Their differences between two substrates under one metal beat predicting none, though for electrons only narrowly without the gaps of over 5 eV, but those between two metals on one substrate didn't: they were 0.44 eV off against 0.38, though 70% of those measured at 0.2 eV or more had the right sign. The works were compared with those of 62 pairs, mostly from liquid drops on ceramics or glass and then raised by 28% (the median by which the solid metals' calculated surface energies exceed their liquids' measured surface tensions), and were 0.76 J/m² too high on average, most of all on nitrides, SiC and diamond, and their differences were worse than predicting none (1.04 against 0.54 J/m²). The dipole is unchecked. Where two metals' barriers were calculated to differ by 0.65 eV or more, the measured difference was typically a third of that, so a ranking of metals is the calculation's, and may not hold in real contacts. The 25 electron barriers that were calculated at 0.6 eV or less, with 1.5 eV or more for holes, were 0.5 eV too low on average. About a fifth of the library was added after this comparison: most of its magnets, ordered alloys and semimetals, every crystal of over 24 atoms, and those with Pr, Nd or a noble gas. Eleven electron barriers with those metals, seven of them Cr's, were then 0.77 eV off, or 0.43 without Cr on BN, which was 2.2 eV too low. Three more were stopped unfinished.", "properties": {"electron barrier": {"bar": "missed, with an error in a change of substrate of 0.63 eV, against a bar of 0.40 and 1.31 for predicting no change", "least_change_taken_as_resolved": "0.65 eV"}, "hole barrier": {"bar": "missed, with an error in a change of substrate of 0.80 eV, against a bar of 0.40 and 1.71 for predicting no change", "least_change_taken_as_resolved": "0.8 eV"}}, "failed": {"a barrier's change between two metals on one substrate": "an error of 0.44 eV, against a bar of 0.40 and 0.38 for predicting no change", "work of separation": "an error in a change of 1.04 J/m², against a bar of 0.45 and 0.54 for predicting no change"}}, "known_limit": "Against measurements of liquid metals on crystals with a gap, this method's works of separation did worse than predicting no change. They are those of ideal, clean faces, and can be many times the measured ones, above all on diamond, SiC and nitrides.", "warnings": ["Under this face, InGaAs₂'s ordered cell has planes with unlike shares of In and Ga, where a random alloy's are alike. So its bare levels and the values belong to this ordering and ending, and needn't be the alloy's.", "InGaAs₂ is a small ordered cell, which stands for a crystal whose mixed atoms are usually disordered. Its gap and band edges may differ from a random one's by a few tenths of an eV.", "Nothing tests how far the two crystals would react in time, or whether this interface could be grown. Other faces, endings or oxygen contents can give very different values."], "caution": "Some of these results are doubtful; see the notes after them.", "substrate": {"formula": "InGaAs2", "space_group": "P-4m2", "lattice_lengths_A": [4.129, 4.129, 5.929], "face": "(100)", "cells_in_the_ending": 1, "outer_planes_before_relaxing": "InAs, GaAs at 2.1 Å", "on_the_relaxed_bare_face": "each element's outermost atom lies at a depth of 0.0 Å for As, 0.6 Å for In and 2.2 Å for Ga", "hse06_gap_eV": 0.56, "r2scan_rvv10_gap_without_spin_orbit_coupling_eV": 0.33, "spin_orbit_coupling_included": true, "bare_ionisation_energy_eV": 4.94, "bare_electron_affinity_eV": 4.38}, "film": {"formula": "BaAg5", "space_group": "P6/mmm", "lattice_lengths_A": [5.825, 5.825, 4.541], "face": "(0001)", "cells_in_the_ending": 1, "outer_planes_before_relaxing": "BaAg₂, Ag₃ at 2.3 Å", "on_the_relaxed_bare_face": "each element's outermost atom lies at a depth of 0.0 Å for Ba and 0.2 Å for Ag", "note": "The lattice lengths are the unstrained crystal's, and the bare levels the strained film's.", "bare_work_function_eV": 3.07}, "fit": "4 cells of BaAg₅(0001) on 5 of InGaAs₂(100), with [11-20] along [001], in 122.4 Å² and 192 atoms; the film is strained by +2.3% and +1.8% in the plane and −1.8% along its normal", "values": {"electron_barrier_eV": 0.07, "hole_barrier_eV": 0.49, "work_of_separation_J_per_m2": 1.22, "shortest_distance_across_A": 2.73, "interface_dipole_eV": -1.38}, "standard_errors": {"electron_barrier_eV": 0.2, "hole_barrier_eV": 0.2, "interface_dipole_eV": 0.2}, "definitions": {"electron_barrier_eV": "The substrate's conduction edge less the Fermi level.", "hole_barrier_eV": "The Fermi level less the substrate's valence edge.", "work_of_separation_J_per_m2": "The energy to part the interface into two relaxed slabs, with the film still strained.", "shortest_distance_across_A": "The shortest distance between an atom of the substrate and one of the film.", "interface_dipole_eV": "How far joining raises the film's levels against the substrate's, from where a common vacuum level puts them.", "standard_errors": "Rough allowances for tied endings, a field in a slab, charge in r²SCAN's bands or a semimetal's gap on the k-mesh. They aren't statistical, and leave out the method's own error."}, "search": ["the learned potential PET-MAD, with D3's dispersion, relaxed 32 placings of 4 pairs of endings, and has a work of separation of 1.28 J/m² for this one", "InGaAs₂ ends, before relaxing and in one cell of its face, in InAs, GaAs at 2.1 Å", "BaAg₅ ends, before relaxing and in one cell of its face, in BaAg₂, Ag₃ at 2.3 Å", "InGaAs₂'s indices are on its ordered cell's axes, and its (100) is the (110) face of its parent zincblende"], "other_endings": ["in the same DFT with InGaAs₂ ending in GaAs, InAs at 2.1 Å, which ranks 0.10 J/m² behind: electron barrier 0.07 eV, hole barrier 0.49 eV, dipole −1.61 eV and work of separation 1.13 J/m², with a bare ionisation energy of 5.18 eV for InGaAs₂ and Ag–As nearest across (its joined cell's furthest atom, of Ba, moved 0.82 Å; less sure, for charge in r²SCAN's own bands)", "in the same DFT with BaAg₅ ending in Ag₃, BaAg₂ at 2.3 Å, which ranks 0.11 J/m² behind: electron barrier 0.22 eV, hole barrier 0.34 eV, dipole −0.52 eV and work of separation 1.12 J/m², with a bare work function of 4.08 eV for BaAg₅ and Ag–As nearest across (its joined cell's furthest atom, of Ba, moved 0.53 Å; less sure, for charge in r²SCAN's own bands)"], "bonding": "shortest distance across 2.73 Å (Ag–As, the film's atom first); contacts within 1.17 times their covalent radii and 0.7 Å of both atoms' shortest: Ag–As 6.5 per nm² at 2.73–2.97 Å, Ag–In 8.2 per nm² at 2.76–3.04 Å, Ba–As 4.9 per nm² at 3.13–3.39 Å, Ba–In 3.3 per nm² at 3.34–3.56 Å, Ba–Ga 0.8 per nm² at 3.76 Å", "structure": {"cell_A": [[0.0, 5.929, 0.0], [-20.643, 0.0, 0.0], [0.0, 0.0, 50.4]], "symbols": "Ga As In As Ga As In As Ga As In As Ga As In As Ga As In As Ga As In As Ga As In As Ga As In As Ga As In As Ga As In As Ga As In As Ga As In As Ga As In As Ga As In As Ga As In As Ga As In As Ga As In As Ga As In As Ga As In As Ga As In As Ga As In As Ga As In As Ga As In As Ga As In As Ga As In As Ga As In As Ga As In As Ga As In As Ga As In As Ga As In As Ag Ag Ag Ba Ag Ag Ag Ag Ag Ba Ag Ag Ag Ag Ag Ba Ag Ag Ag Ag Ag Ba Ag Ag Ag Ag Ag Ba Ag Ag Ag Ag Ag Ba Ag Ag Ag Ag Ag Ba Ag Ag Ag Ag Ag Ba Ag Ag Ag Ag Ag Ba Ag Ag Ag Ag Ag Ba Ag Ag Ag Ag Ag Ba Ag Ag Ag Ag Ag Ba Ag Ag", "substrate_atoms": 120, "positions_from_the_learned_potential_A": [[-14.45, 2.57, 7.81], [-16.52, 1.47, 7.04], [-16.51, 0.03, 9.28], [-14.45, 4.35, 9.47], [-14.45, 2.94, 11.52], [-16.51, 1.56, 11.45], [-16.51, 0.0, 13.55], [-14.45, 4.33, 13.55], [-14.45, 2.96, 15.62], [-16.51, 1.6, 15.62], [-16.51, 0.0, 17.68], [-14.45, 4.33, 17.68], [-14.45, 2.96, 19.74], [-16.51, 1.6, 19.74], [-16.51, 0.0, 21.81], [-14.45, 4.33, 21.81], [-14.45, 2.96, 23.87], [-16.51, 1.6, 23.87], [-16.52, 0.0, 25.93], [-14.48, 4.3, 25.92], [-14.44, 2.86, 27.91], [-16.52, 1.48, 28.11], [-16.52, 5.48, 29.94], [-14.29, 3.98, 30.09], [-10.33, 2.57, 7.81], [-12.39, 1.47, 7.04], [-12.39, 0.03, 9.28], [-10.32, 4.35, 9.47], [-10.32, 2.94, 11.52], [-12.38, 1.56, 11.45], [-12.39, 0.0, 13.55], [-10.32, 4.33, 13.55], [-10.32, 2.96, 15.62], [-12.39, 1.6, 15.62], [-12.39, 0.0, 17.68], [-10.32, 4.33, 17.68], [-10.32, 2.96, 19.74], [-12.39, 1.6, 19.74], [-12.39, 0.0, 21.81], [-10.32, 4.33, 21.81], [-10.32, 2.96, 23.87], [-12.39, 1.6, 23.87], [-12.39, 5.87, 25.87], [-10.28, 4.37, 25.91], [-10.36, 3.04, 27.95], [-12.37, 1.56, 27.9], [-12.59, 0.16, 30.07], [-10.54, 4.15, 30.12], [-6.2, 2.57, 7.81], [-8.26, 1.47, 7.04], [-8.26, 0.03, 9.28], [-6.19, 4.35, 9.47], [-6.19, 2.94, 11.52], [-8.26, 1.56, 11.45], [-8.26, 0.0, 13.55], [-6.19, 4.33, 13.55], [-6.19, 2.96, 15.62], [-8.26, 1.6, 15.62], [-8.26, 0.0, 17.68], [-6.19, 4.33, 17.68], [-6.19, 2.96, 19.74], [-8.26, 1.6, 19.74], [-8.26, 0.0, 21.81], [-6.19, 4.33, 21.81], [-6.19, 2.96, 23.87], [-8.26, 1.6, 23.87], [-8.23, 0.09, 26.01], [-6.19, 4.37, 25.98], [-6.19, 3.18, 28.14], [-8.27, 1.73, 28.11], [-8.84, 0.24, 30.2], [-6.2, 4.85, 30.07], [-2.07, 2.57, 7.81], [-4.13, 1.47, 7.04], [-4.13, 0.03, 9.28], [-2.07, 4.35, 9.47], [-2.06, 2.94, 11.52], [-4.13, 1.56, 11.45], [-4.13, 0.0, 13.55], [-2.06, 4.33, 13.55], [-2.06, 2.96, 15.62], [-4.13, 1.6, 15.62], [-4.13, 0.0, 17.68], [-2.06, 4.33, 17.68], [-2.06, 2.96, 19.74], [-4.13, 1.6, 19.74], [-4.13, 0.0, 21.81], [-2.06, 4.33, 21.81], [-2.06, 2.96, 23.87], [-4.13, 1.6, 23.87], [-4.16, 0.09, 26.01], [-2.1, 4.37, 25.91], [-2.02, 3.04, 27.95], [-4.12, 1.73, 28.11], [-3.55, 0.25, 30.21], [-1.86, 4.16, 30.12], [-18.58, 2.57, 7.81], [-0.0, 1.47, 7.04], [-20.64, 0.03, 9.28], [-18.58, 4.35, 9.47], [-18.58, 2.94, 11.52], [-20.64, 1.56, 11.45], [0.0, 0.0, 13.55], [-18.58, 4.33, 13.55], [-18.58, 2.96, 15.62], [0.0, 1.6, 15.62], [0.0, 0.0, 17.68], [-18.58, 4.33, 17.68], [-18.58, 2.96, 19.74], [0.0, 1.6, 19.74], [0.0, 0.0, 21.81], [-18.58, 4.33, 21.81], [-18.58, 2.96, 23.87], [0.0, 1.6, 23.87], [-20.64, 5.87, 25.87], [-18.55, 4.3, 25.92], [-18.6, 2.86, 27.91], [-0.02, 1.56, 27.9], [-20.45, 0.16, 30.07], [-18.75, 3.99, 30.08], [-3.62, 0.79, 43.35], [-6.21, 5.24, 43.35], [-3.63, 3.76, 43.36], [-6.2, 2.27, 41.32], [-2.76, 2.28, 41.16], [-4.48, 5.24, 41.16], [-3.62, 0.79, 38.95], [-6.2, 5.24, 38.95], [-3.62, 3.75, 38.95], [-6.21, 2.28, 36.71], [-2.76, 2.19, 36.69], [-4.39, 5.28, 36.7], [-3.78, 0.81, 34.31], [-6.2, 5.18, 34.61], [-3.7, 3.62, 34.53], [-6.2, 1.92, 31.65], [-2.69, 2.31, 32.06], [-4.67, 4.82, 32.32], [-19.11, 3.76, 43.35], [-1.05, 2.28, 43.35], [-19.11, 0.79, 43.36], [-1.04, 5.24, 41.32], [-18.25, 5.24, 41.16], [-19.96, 2.27, 41.16], [-19.1, 3.75, 38.95], [-1.04, 2.28, 38.95], [-19.11, 0.79, 38.95], [-1.02, 5.21, 36.93], [-18.23, 5.24, 36.68], [-19.97, 2.3, 36.71], [-19.07, 3.78, 34.4], [-1.04, 2.29, 34.49], [-19.07, 0.9, 34.52], [-1.17, 5.22, 32.99], [-18.29, 5.62, 32.21], [-20.06, 2.14, 32.09], [-13.95, 0.79, 43.35], [-16.53, 5.24, 43.35], [-13.95, 3.76, 43.36], [-16.53, 2.27, 41.32], [-13.09, 2.28, 41.16], [-14.8, 5.24, 41.16], [-13.94, 0.79, 38.95], [-16.53, 5.24, 38.95], [-13.95, 3.75, 38.95], [-16.53, 2.29, 36.73], [-13.08, 2.31, 36.71], [-14.82, 5.24, 36.69], [-13.98, 0.9, 34.52], [-16.53, 5.35, 34.4], [-13.98, 3.78, 34.4], [-16.53, 2.6, 32.08], [-13.0, 2.14, 32.08], [-14.76, 5.63, 32.21], [-8.79, 3.76, 43.35], [-11.37, 2.28, 43.35], [-8.79, 0.79, 43.36], [-11.37, 5.24, 41.32], [-7.92, 5.24, 41.16], [-9.64, 2.27, 41.16], [-8.78, 3.75, 38.95], [-11.36, 2.28, 38.95], [-8.79, 0.79, 38.95], [-11.4, 5.22, 36.92], [-8.02, 5.29, 36.7], [-9.65, 2.19, 36.69], [-8.71, 3.62, 34.52], [-11.37, 2.29, 34.49], [-8.63, 0.81, 34.3], [-11.24, 5.21, 32.98], [-7.72, 4.82, 32.31], [-9.73, 2.3, 32.06]], "relaxed_positions_A": [[-14.45, 2.57, 7.81], [-16.52, 1.47, 7.04], [-16.51, 0.03, 9.28], [-14.45, 4.35, 9.47], [-14.45, 2.94, 11.52], [-16.51, 1.56, 11.45], [-16.51, 0.0, 13.55], [-14.45, 4.33, 13.55], [-14.45, 2.96, 15.62], [-16.51, 1.6, 15.62], [-16.51, 0.0, 17.68], [-14.45, 4.33, 17.68], [-14.45, 2.96, 19.74], [-16.51, 1.6, 19.74], [-16.51, 0.0, 21.81], [-14.45, 4.33, 21.81], [-14.45, 2.96, 23.87], [-16.51, 1.6, 23.87], [-16.52, -0.01, 25.94], [-14.48, 4.29, 25.92], [-14.43, 2.84, 27.91], [-16.52, 1.46, 28.11], [-16.52, 5.49, 30.0], [-14.3, 3.94, 30.09], [-10.33, 2.57, 7.81], [-12.39, 1.47, 7.04], [-12.39, 0.03, 9.28], [-10.32, 4.35, 9.47], [-10.32, 2.94, 11.52], [-12.38, 1.56, 11.45], [-12.39, 0.0, 13.55], [-10.32, 4.33, 13.55], [-10.32, 2.96, 15.62], [-12.39, 1.6, 15.62], [-12.39, 0.0, 17.68], [-10.32, 4.33, 17.68], [-10.32, 2.96, 19.74], [-12.39, 1.6, 19.74], [-12.39, 0.0, 21.81], [-10.32, 4.33, 21.81], [-10.32, 2.96, 23.87], [-12.39, 1.6, 23.87], [-12.39, 5.86, 25.88], [-10.28, 4.36, 25.9], [-10.36, 3.03, 27.96], [-12.36, 1.54, 27.9], [-12.64, 0.13, 30.08], [-10.53, 4.16, 30.12], [-6.2, 2.57, 7.81], [-8.26, 1.47, 7.04], [-8.26, 0.03, 9.28], [-6.19, 4.35, 9.47], [-6.19, 2.94, 11.52], [-8.26, 1.56, 11.45], [-8.26, 0.0, 13.55], [-6.19, 4.33, 13.55], [-6.19, 2.96, 15.62], [-8.26, 1.6, 15.62], [-8.26, 0.0, 17.68], [-6.19, 4.33, 17.68], [-6.19, 2.96, 19.74], [-8.26, 1.6, 19.74], [-8.26, 0.0, 21.81], [-6.19, 4.33, 21.81], [-6.19, 2.96, 23.87], [-8.26, 1.6, 23.87], [-8.23, 0.08, 26.02], [-6.19, 4.36, 25.96], [-6.2, 3.2, 28.15], [-8.26, 1.73, 28.09], [-8.86, 0.28, 30.2], [-6.2, 4.88, 30.05], [-2.07, 2.57, 7.81], [-4.13, 1.47, 7.04], [-4.13, 0.03, 9.28], [-2.07, 4.35, 9.47], [-2.06, 2.94, 11.52], [-4.13, 1.56, 11.45], [-4.13, 0.0, 13.55], [-2.06, 4.33, 13.55], [-2.06, 2.96, 15.62], [-4.13, 1.6, 15.62], [-4.13, 0.0, 17.68], [-2.06, 4.33, 17.68], [-2.06, 2.96, 19.74], [-4.13, 1.6, 19.74], [-4.13, 0.0, 21.81], [-2.06, 4.33, 21.81], [-2.06, 2.96, 23.87], [-4.13, 1.6, 23.87], [-4.16, 0.08, 26.02], [-2.11, 4.36, 25.9], [-2.03, 3.03, 27.96], [-4.13, 1.73, 28.09], [-3.54, 0.28, 30.2], [-1.87, 4.16, 30.12], [-18.58, 2.57, 7.81], [-0.0, 1.47, 7.04], [-20.64, 0.03, 9.28], [-18.58, 4.35, 9.47], [-18.58, 2.94, 11.52], [-20.64, 1.56, 11.45], [0.0, 0.0, 13.55], [-18.58, 4.33, 13.55], [-18.58, 2.96, 15.62], [0.0, 1.6, 15.62], [0.0, 0.0, 17.68], [-18.58, 4.33, 17.68], [-18.58, 2.96, 19.74], [0.0, 1.6, 19.74], [0.0, 0.0, 21.81], [-18.58, 4.33, 21.81], [-18.58, 2.96, 23.87], [0.0, 1.6, 23.87], [-20.64, 5.86, 25.88], [-18.55, 4.29, 25.92], [-18.6, 2.84, 27.91], [-0.04, 1.54, 27.9], [-20.4, 0.13, 30.08], [-18.74, 3.94, 30.09], [-3.62, 0.81, 43.34], [-6.21, 5.26, 43.33], [-3.63, 3.77, 43.34], [-6.2, 2.29, 41.3], [-2.76, 2.29, 41.14], [-4.48, 5.26, 41.14], [-3.62, 0.8, 38.93], [-6.2, 5.26, 38.93], [-3.62, 3.77, 38.93], [-6.2, 2.29, 36.66], [-2.77, 2.22, 36.69], [-4.4, 5.28, 36.69], [-3.78, 0.82, 34.34], [-6.2, 5.21, 34.58], [-3.69, 3.64, 34.53], [-6.2, 1.92, 31.69], [-2.73, 2.32, 32.07], [-4.65, 4.8, 32.3], [-19.11, 3.77, 43.34], [-1.05, 2.29, 43.33], [-19.11, 0.81, 43.34], [-1.04, 5.25, 41.3], [-18.25, 5.26, 41.14], [-19.96, 2.29, 41.14], [-19.1, 3.77, 38.93], [-1.04, 2.29, 38.93], [-19.11, 0.8, 38.93], [-1.02, 5.24, 36.95], [-18.22, 5.25, 36.67], [-19.96, 2.33, 36.71], [-19.08, 3.8, 34.41], [-1.04, 2.3, 34.5], [-19.1, 0.92, 34.53], [-1.19, 5.24, 32.98], [-18.31, 5.65, 32.24], [-20.04, 2.17, 32.07], [-13.95, 0.81, 43.34], [-16.53, 5.26, 43.33], [-13.95, 3.77, 43.34], [-16.53, 2.29, 41.3], [-13.09, 2.29, 41.14], [-14.8, 5.26, 41.14], [-13.94, 0.8, 38.93], [-16.53, 5.26, 38.93], [-13.95, 3.77, 38.93], [-16.53, 2.31, 36.71], [-13.09, 2.33, 36.71], [-14.83, 5.25, 36.67], [-13.95, 0.92, 34.54], [-16.52, 5.37, 34.4], [-13.97, 3.8, 34.41], [-16.52, 2.63, 32.13], [-13.01, 2.16, 32.07], [-14.74, 5.65, 32.24], [-8.79, 3.77, 43.34], [-11.37, 2.29, 43.33], [-8.79, 0.81, 43.34], [-11.37, 5.25, 41.3], [-7.92, 5.26, 41.14], [-9.64, 2.29, 41.14], [-8.78, 3.77, 38.93], [-11.36, 2.29, 38.93], [-8.78, 0.8, 38.93], [-11.39, 5.24, 36.95], [-8.01, 5.28, 36.69], [-9.64, 2.22, 36.69], [-8.72, 3.64, 34.53], [-11.37, 2.3, 34.49], [-8.62, 0.82, 34.34], [-11.21, 5.24, 32.98], [-7.75, 4.79, 32.3], [-9.67, 2.31, 32.07]], "largest_force_eV_per_A": 0.025}, "notes_on_the_results": {"warnings": ["The Fermi level has reached r²SCAN's own conduction band, whose carriers hold it back, so the barriers are less sure. The edges are read just behind the relaxed atoms."]}, "run_times": ["structure search with the learned potential PET-MAD and D3 (192 atoms): 274 s on 16 vCPUs (AMD EPYC).", "r²SCAN+rVV10 potentials and edges of a bulk crystal in our DFT code (4 atoms): 6 s on 16 vCPUs (AMD EPYC).", "HSE06 band edges of a bulk crystal in our DFT code (4 atoms): 7 s on 16 vCPUs (AMD EPYC).", "r²SCAN+rVV10 relaxation of a slab in our DFT code, 3 runs (192 atoms): 543 to 1,405 s each on 60 vCPUs (Intel Xeon).", "r²SCAN+rVV10 single point of a slab in our DFT code, 3 runs (192 atoms): 504 to 588 s each on 60 vCPUs (Intel Xeon).", "r²SCAN+rVV10 relaxation of a slab in our DFT code, 4 runs (72 to 120 atoms): 54 to 674 s each on 16 vCPUs (AMD EPYC, Intel Xeon).", "r²SCAN+rVV10 single point of a slab in our DFT code, 4 runs (72 to 120 atoms): 84 to 349 s each on 16 vCPUs (AMD EPYC, Intel Xeon)."]}